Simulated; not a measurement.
{"material": "F-43m BAs(110) on Fd-3m Si(111)", "family": "junctions of semiconductors and insulators", "design": {"substrate": "Si", "film": "BAs", "fit": 1}, "method": "One abrupt interface between two stoichiometric slabs in vacuum, at 0 K, with the film strained to the substrate. Indices are on the axes of each space group's standard setting. Each crystal was relaxed beforehand in r²SCAN+rVV10 in VASP. The learned potential PET-MAD ranked its faces and endings, and with D3 chose the arrangement, and but for magnetic metals and some other magnets set the film's thinning and inner displacements and each slab's far face, which DFT holds as they are. r²SCAN+rVV10 in our DFT code (PAW, 480 eV, dipole correction) relaxed up to 6 Å on each side of the interface, and the same atoms of each slab alone, for up to three pairs of endings. The values are those of the pair with the highest work of separation less the cost of its two cuts, which is the potential's less what the bare slabs gain in DFT. A bare slab of diamond, Si, Ge or SiC is then run again, as a single point, from parallel and opposed spins on its atoms that lack a fourth neighbour. If that lowers it by over 0.02 J/m², the joined cell is run from the same start. A cell that spin lowers by over 0.005 J/m², and leaves with a force of over 0.3 eV/Å, is relaxed again with it, and each cell's lowest state counts. That is done for the first pair of endings, and for any other that trails it by less than the first's bare slabs gain plus 0.15 J/m², and their ranking then counts each joined cell's gain too. Band edges are those of the unstrained bulk crystals in HSE06, plus any spin–orbit shift, lined up by the atoms' potentials in each slab's middle, and followed to the interface along any field there. The spin–orbit shifts of BAs are from r²SCAN in VASP.", "check_against_measurements": {"summary": "The valence offsets were compared with published measurements on 103 pairs, whatever face was measured, and the conduction offsets on 40, many of them derived from measured gaps. They were 0.91 and 0.93 eV off (root mean square). Half of the valence offsets were within 0.38 eV, but 19 missed by over 1 eV, and the worst by 3.9 eV. Sorted afterwards, those with a face that is said to be made neutral by a partly filled plane, or with a warning of a field, did no better than predicting no change, and those with a gap of over 6 eV were about 1.2 eV off. The work and the dipole are unchecked. About a fifth of the library was added after this comparison: most of its magnets, ordered alloys and semimetals, every crystal of over 24 atoms, and those with Pr, Nd or a noble gas.", "properties": {"valence offset": {"bar": "missed, with a mean error in a change of 0.92 eV, against a bar of 0.35 and 1.76 for predicting no change", "least_change_taken_as_resolved": "0.95 eV"}, "conduction offset": {"bar": "missed, with a mean error in a change of 0.70 eV, against a bar of 0.35 and 1.42 for predicting no change", "least_change_taken_as_resolved": "0.95 eV"}}}, "known_limit": "Our DFT code often warns that a k-mesh, which is shifted off Γ, lacks the crystal's symmetry. For 107 bulk crystals with that warning, the HSE06 gaps were within 0.1 eV of VASP's. Its effect on the slabs is untested.", "warnings": ["Nothing tests how far the two crystals would react in time, or whether this interface could be grown. Other faces, endings or oxygen contents can give very different values."], "caution": "Some of these results are doubtful; see the notes after them.", "substrate": {"formula": "Si", "space_group": "Fd-3m", "lattice_lengths_A": [5.431, 5.431, 5.431], "face": "(111)", "cells_in_the_ending": 1, "outer_planes_before_relaxing": "Si, Si at 0.8 Å", "hse06_gap_eV": 1.12, "r2scan_rvv10_gap_without_spin_orbit_coupling_eV": 0.72, "spin_orbit_coupling_included": false, "bare_ionisation_energy_eV": 5.17, "bare_electron_affinity_eV": 4.05}, "film": {"formula": "BAs", "space_group": "F-43m", "lattice_lengths_A": [4.78, 4.78, 4.78], "face": "(110)", "cells_in_the_ending": 1, "outer_planes_before_relaxing": "BAs, BAs at 1.7 Å", "on_the_relaxed_bare_face": "each element's outermost atom lies at a depth of 0.0 Å for As and 0.5 Å for B", "note": "The lattice lengths are the unstrained crystal's, and the bare levels the strained film's.", "hse06_gap_eV": 1.75, "r2scan_rvv10_gap_without_spin_orbit_coupling_eV": 1.34, "spin_orbit_coupling_included": true, "bare_ionisation_energy_eV": 5.41, "bare_electron_affinity_eV": 3.65}, "fit": "4 cells of BAs(110) on 5 of Si(111), with [1-10] along [1-21], in 63.9 Å² and 197 atoms; the film is strained by +0.4% and −1.6% in the plane and +0.1% along its normal", "values": {"valence_offset_eV": -0.16, "conduction_offset_eV": 0.48, "work_of_separation_J_per_m2": 1.86, "shortest_distance_across_A": 2.05, "interface_dipole_eV": 0.08, "alignment": "straddling (type I), with the lower conduction edge in Si and the higher valence edge in Si"}, "standard_errors": {}, "definitions": {"valence_offset_eV": "The film's valence edge less the substrate's.", "conduction_offset_eV": "The film's conduction edge less the substrate's.", "work_of_separation_J_per_m2": "The energy to part the interface into two relaxed slabs, with the film still strained.", "shortest_distance_across_A": "The shortest distance between an atom of the substrate and one of the film.", "interface_dipole_eV": "How far joining raises the film's levels against the substrate's, from where a common vacuum level puts them."}, "search": ["the learned potential PET-MAD, with D3's dispersion, relaxed 32 placings, and has a work of separation of 1.97 J/m² for this one", "Si ends, before relaxing and in one cell of its face, in Si, Si at 0.8 Å", "BAs ends, before relaxing and in one cell of its face, in BAs, BAs at 1.7 Å", "the far face of Si, away from the interface, is capped with hydrogen, which the count of atoms includes"], "other_endings": [], "bonding": "shortest distance across 2.05 Å (B–Si, the film's atom first); contacts within 1.17 times their covalent radii and 0.7 Å of both atoms' shortest: B–Si 4.7 per nm² at 2.05–2.18 Å, As–Si 3.1 per nm² at 2.45–2.51 Å", "structure": {"cell_A": [[0.0, 6.652, 0.0], [-9.601, -3.326, 0.0], [0.0, 0.0, 61.44]], "symbols": "Si Si Si Si Si Si Si Si Si Si Si Si Si Si Si Si H Si Si Si Si Si Si Si Si Si Si Si Si Si Si Si Si H Si Si Si Si Si Si Si Si Si Si Si Si Si Si Si Si H Si Si Si Si Si Si Si Si Si Si Si Si Si Si Si Si H Si Si Si Si Si Si Si Si Si Si Si Si Si Si Si Si H B As B As B As B As B As B As B As B As B As B As B As B As B As B As B As B As B As B As B As B As B As B As B As B As B As B As B As B As B As B As B As B As B As B As B As B As B As B As B As B As B As B As B As B As B As B As B As B As B As B As B As B As B As B As B As B As", "substrate_atoms": 85, "positions_from_the_learned_potential_A": [[-7.67, 0.0, 8.0], [-5.75, 1.11, 8.76], [-5.75, 1.11, 11.11], [-7.67, 2.22, 11.89], [-7.68, 2.22, 14.23], [-7.68, 0.0, 15.02], [-7.68, 0.0, 17.37], [-5.76, 1.11, 18.15], [-5.76, 1.11, 20.51], [-7.68, 2.22, 21.29], [-7.68, 2.22, 23.64], [-7.68, 0.0, 24.42], [-7.75, 0.04, 26.75], [-5.78, 1.1, 27.45], [-5.77, 1.07, 29.76], [-7.41, 2.43, 30.66], [-7.67, 0.01, 6.51], [-3.83, 0.0, 8.0], [-1.91, 1.11, 8.76], [-1.91, 1.11, 11.11], [-3.83, 2.22, 11.89], [-3.84, 2.22, 14.23], [-3.84, 0.0, 15.02], [-3.84, 0.0, 17.37], [-1.92, 1.11, 18.15], [-1.92, 1.11, 20.51], [-3.84, 2.22, 21.29], [-3.84, 2.22, 23.64], [-3.84, 0.0, 24.42], [-3.84, -0.04, 26.78], [-1.91, 1.12, 27.49], [-1.88, 1.05, 29.81], [-3.85, 2.09, 30.55], [-3.83, 0.01, 6.51], [-5.75, 3.33, 8.0], [-3.83, 4.44, 8.76], [-3.83, 4.44, 11.11], [-5.75, -1.11, 11.89], [-5.76, -1.11, 14.23], [-5.76, 3.33, 15.02], [-5.76, 3.33, 17.37], [-3.84, 4.43, 18.15], [-3.84, 4.43, 20.51], [-5.76, -1.11, 21.29], [-5.76, -1.11, 23.64], [-5.76, 3.33, 24.42], [-5.72, 3.34, 26.76], [-3.87, 4.44, 27.73], [-3.94, 4.47, 30.27], [-6.03, -0.96, 30.87], [-5.75, 3.33, 6.51], [-9.59, -3.32, 8.0], [-7.67, -2.21, 8.76], [-7.67, -2.21, 11.11], [-9.59, -1.11, 11.89], [-0.0, 2.22, 14.23], [-9.6, 3.33, 15.02], [-9.6, 3.33, 17.37], [-7.68, -2.22, 18.15], [-7.68, -2.22, 20.51], [0.0, 2.22, 21.29], [0.0, 2.22, 23.64], [-9.6, -3.33, 24.42], [-0.01, 6.59, 26.77], [-7.68, -2.2, 27.38], [-7.64, -2.15, 29.67], [-9.54, -1.28, 30.67], [-9.59, -3.32, 6.51], [-1.91, 3.33, 8.0], [-9.59, 1.11, 8.76], [-9.59, 1.11, 11.11], [-1.91, 5.55, 11.89], [-1.92, 5.54, 14.23], [-1.92, 3.33, 15.02], [-1.92, 3.33, 17.37], [-0.0, 4.43, 18.15], [-0.0, 4.43, 20.51], [-1.92, 5.54, 21.29], [-1.92, 5.54, 23.64], [-1.92, 3.33, 24.42], [-1.93, 3.38, 26.83], [-0.02, 4.42, 27.76], [-9.46, 1.11, 30.4], [-1.89, 5.61, 30.88], [-1.91, 3.33, 6.51], [-5.14, 4.47, 54.4], [-6.15, -0.52, 54.93], [-2.47, -0.52, 53.1], [-3.65, 4.47, 53.08], [-4.87, 4.47, 51.38], [-6.08, -0.52, 51.39], [-7.26, -0.52, 49.7], [-3.67, 4.47, 49.7], [-4.86, 4.47, 48.01], [-6.07, -0.52, 48.01], [-7.26, -0.52, 46.32], [-3.67, 4.47, 46.32], [-4.86, 4.47, 44.63], [-6.07, -0.52, 44.63], [-2.46, -0.52, 42.93], [-3.67, 4.47, 42.93], [-4.86, 4.47, 41.24], [-6.07, -0.52, 41.24], [-7.26, -0.52, 39.55], [-3.67, 4.47, 39.55], [-4.86, 4.47, 37.86], [-6.07, -0.52, 37.86], [-7.25, -0.51, 36.16], [-3.69, 4.46, 36.19], [-4.91, 4.46, 34.55], [-6.06, -0.53, 34.46], [-7.15, -0.6, 32.73], [-3.66, 4.48, 32.95], [-0.34, 4.47, 54.4], [-1.35, 6.13, 54.93], [-7.27, 2.8, 53.1], [-8.45, 1.14, 53.08], [-0.07, 4.47, 51.38], [-1.27, 6.13, 51.39], [-2.46, -0.52, 49.7], [-8.47, 1.14, 49.7], [-0.06, 4.47, 48.01], [-1.27, 6.13, 48.01], [-2.46, -0.52, 46.32], [-8.47, 1.14, 46.32], [-0.06, 4.47, 44.63], [-1.27, 6.13, 44.63], [-7.26, 2.8, 42.93], [-8.47, 1.14, 42.93], [-0.06, 4.47, 41.24], [-1.27, 6.13, 41.24], [-2.46, -0.52, 39.55], [-8.47, 1.14, 39.55], [-0.06, 4.47, 37.86], [-1.27, 6.13, 37.86], [-2.47, -0.52, 36.15], [-8.45, 1.15, 36.2], [-0.04, 4.45, 34.55], [-1.24, 6.13, 34.47], [-2.42, -0.56, 32.8], [-8.5, 1.04, 32.84], [-5.14, 1.14, 54.4], [-6.15, 2.8, 54.93], [-2.47, 2.8, 53.1], [-3.65, 1.14, 53.08], [-4.87, 1.14, 51.38], [-6.08, 2.81, 51.39], [-7.26, 2.8, 49.7], [-3.67, 1.14, 49.7], [-4.86, 1.14, 48.01], [-6.07, 2.8, 48.01], [-7.26, 2.8, 46.32], [-3.67, 1.14, 46.32], [-4.86, 1.14, 44.63], [-6.07, 2.8, 44.63], [-2.46, 2.8, 42.93], [-3.67, 1.14, 42.93], [-4.86, 1.14, 41.24], [-6.07, 2.8, 41.24], [-7.26, 2.8, 39.55], [-3.67, 1.14, 39.55], [-4.86, 1.14, 37.86], [-6.07, 2.8, 37.86], [-7.25, 2.8, 36.14], [-3.69, 1.14, 36.15], [-4.91, 1.16, 34.43], [-6.13, 2.82, 34.36], [-7.45, 2.77, 32.68], [-3.58, 1.18, 32.78], [-0.34, 1.14, 54.4], [-1.35, 2.8, 54.93], [-7.27, -0.52, 53.1], [-8.45, -2.18, 53.08], [-0.07, 1.14, 51.38], [-1.27, 2.81, 51.39], [-2.46, 2.8, 49.7], [-8.47, -2.18, 49.7], [-0.06, 1.14, 48.01], [-1.27, 2.8, 48.01], [-2.46, 2.8, 46.32], [-8.47, -2.18, 46.32], [-0.06, 1.14, 44.63], [-1.27, 2.8, 44.63], [-7.26, -0.52, 42.93], [-8.47, -2.18, 42.93], [-0.06, 1.14, 41.24], [-1.27, 2.8, 41.24], [-2.46, 2.8, 39.55], [-8.47, -2.18, 39.55], [-0.06, 1.14, 37.86], [-1.27, 2.8, 37.86], [-2.49, 2.8, 36.22], [-8.45, -2.19, 36.18], [-0.06, 1.14, 34.52], [-1.19, 2.81, 34.6], [-2.61, 2.85, 33.26], [-8.55, -2.12, 32.79]], "relaxed_positions_A": [[-7.67, 0.0, 8.0], [-5.75, 1.11, 8.76], [-5.75, 1.11, 11.11], [-7.67, 2.22, 11.89], [-7.68, 2.22, 14.23], [-7.68, 0.0, 15.02], [-7.68, 0.0, 17.37], [-5.76, 1.11, 18.15], [-5.76, 1.11, 20.51], [-7.68, 2.22, 21.29], [-7.68, 2.22, 23.64], [-7.68, 0.0, 24.42], [-7.74, 0.04, 26.75], [-5.78, 1.1, 27.46], [-5.79, 1.06, 29.77], [-7.41, 2.44, 30.67], [-7.67, 0.01, 6.51], [-3.83, 0.0, 8.0], [-1.91, 1.11, 8.76], [-1.91, 1.11, 11.11], [-3.83, 2.22, 11.89], [-3.84, 2.22, 14.23], [-3.84, 0.0, 15.02], [-3.84, 0.0, 17.37], [-1.92, 1.11, 18.15], [-1.92, 1.11, 20.51], [-3.84, 2.22, 21.29], [-3.84, 2.22, 23.64], [-3.84, 0.0, 24.42], [-3.84, -0.04, 26.78], [-1.91, 1.12, 27.49], [-1.9, 1.06, 29.81], [-3.87, 2.09, 30.54], [-3.83, 0.01, 6.51], [-5.75, 3.33, 8.0], [-3.83, 4.44, 8.76], [-3.83, 4.44, 11.11], [-5.75, -1.11, 11.89], [-5.76, -1.11, 14.23], [-5.76, 3.33, 15.02], [-5.76, 3.33, 17.37], [-3.84, 4.43, 18.15], [-3.84, 4.43, 20.51], [-5.76, -1.11, 21.29], [-5.76, -1.11, 23.64], [-5.76, 3.33, 24.42], [-5.72, 3.34, 26.76], [-3.87, 4.44, 27.73], [-3.96, 4.48, 30.25], [-6.04, -0.97, 30.89], [-5.75, 3.33, 6.51], [-9.59, -3.32, 8.0], [-7.67, -2.21, 8.76], [-7.67, -2.21, 11.11], [-9.59, -1.11, 11.89], [0.0, 2.22, 14.23], [-9.6, 3.33, 15.02], [-9.6, 3.33, 17.37], [-7.68, -2.22, 18.15], [-7.68, -2.22, 20.51], [0.0, 2.22, 21.29], [0.0, 2.22, 23.64], [-9.6, -3.33, 24.42], [-0.01, 6.6, 26.78], [-7.67, -2.2, 27.39], [-7.66, -2.14, 29.67], [-9.56, -1.26, 30.67], [-9.59, -3.32, 6.51], [-1.91, 3.33, 8.0], [-9.59, 1.11, 8.76], [-9.59, 1.11, 11.11], [-1.91, 5.55, 11.89], [-1.92, 5.54, 14.23], [-1.92, 3.33, 15.02], [-1.92, 3.33, 17.37], [0.0, 4.43, 18.15], [0.0, 4.43, 20.51], [-1.92, 5.54, 21.29], [-1.92, 5.54, 23.64], [-1.92, 3.33, 24.42], [-1.94, 3.37, 26.83], [-0.01, 4.43, 27.74], [-9.49, 1.13, 30.32], [-1.9, 5.63, 30.87], [-1.91, 3.33, 6.51], [-5.13, 4.46, 54.42], [-6.14, -0.53, 54.96], [-2.46, -0.53, 53.12], [-3.64, 4.46, 53.11], [-4.86, 4.46, 51.41], [-6.06, -0.53, 51.42], [-7.25, -0.53, 49.73], [-3.66, 4.46, 49.73], [-4.85, 4.46, 48.04], [-6.06, -0.53, 48.04], [-7.25, -0.53, 46.35], [-3.66, 4.46, 46.35], [-4.85, 4.46, 44.65], [-6.06, -0.53, 44.65], [-2.45, -0.53, 42.96], [-3.66, 4.46, 42.96], [-4.85, 4.46, 41.27], [-6.06, -0.53, 41.27], [-7.25, -0.53, 39.58], [-3.66, 4.46, 39.58], [-4.85, 4.46, 37.88], [-6.06, -0.53, 37.88], [-7.24, -0.53, 36.19], [-3.67, 4.46, 36.21], [-4.9, 4.44, 34.57], [-6.06, -0.54, 34.48], [-7.14, -0.62, 32.73], [-3.66, 4.47, 32.95], [-0.33, 4.46, 54.42], [-1.34, 6.12, 54.96], [-7.26, 2.79, 53.12], [-8.44, 1.13, 53.11], [-0.06, 4.46, 51.41], [-1.26, 6.12, 51.42], [-2.45, -0.53, 49.73], [-8.46, 1.13, 49.73], [-0.05, 4.46, 48.04], [-1.26, 6.12, 48.04], [-2.45, -0.53, 46.35], [-8.46, 1.13, 46.35], [-0.05, 4.46, 44.65], [-1.26, 6.12, 44.65], [-7.25, 2.79, 42.96], [-8.46, 1.13, 42.96], [-0.05, 4.46, 41.27], [-1.26, 6.12, 41.27], [-2.45, -0.53, 39.58], [-8.46, 1.13, 39.58], [-0.05, 4.46, 37.88], [-1.26, 6.12, 37.88], [-2.45, -0.53, 36.17], [-8.44, 1.14, 36.22], [-0.03, 4.45, 34.56], [-1.23, 6.12, 34.49], [-2.41, -0.56, 32.81], [-8.45, 1.04, 32.87], [-5.13, 1.13, 54.42], [-6.14, 2.79, 54.96], [-2.46, 2.79, 53.12], [-3.64, 1.13, 53.11], [-4.86, 1.13, 51.41], [-6.06, 2.8, 51.42], [-7.25, 2.79, 49.73], [-3.66, 1.13, 49.73], [-4.85, 1.13, 48.04], [-6.06, 2.8, 48.04], [-7.25, 2.79, 46.35], [-3.66, 1.13, 46.35], [-4.85, 1.13, 44.65], [-6.06, 2.8, 44.65], [-2.45, 2.79, 42.96], [-3.66, 1.13, 42.96], [-4.85, 1.13, 41.27], [-6.06, 2.8, 41.27], [-7.25, 2.79, 39.58], [-3.66, 1.13, 39.58], [-4.85, 1.13, 37.88], [-6.06, 2.8, 37.88], [-7.24, 2.79, 36.17], [-3.68, 1.13, 36.17], [-4.9, 1.15, 34.46], [-6.12, 2.8, 34.39], [-7.42, 2.77, 32.69], [-3.59, 1.17, 32.79], [-0.33, 1.13, 54.42], [-1.34, 2.79, 54.96], [-7.26, -0.53, 53.12], [-8.44, -2.19, 53.11], [-0.06, 1.13, 51.41], [-1.26, 2.8, 51.42], [-2.45, 2.79, 49.73], [-8.46, -2.19, 49.73], [-0.05, 1.13, 48.04], [-1.26, 2.8, 48.04], [-2.45, 2.79, 46.35], [-8.46, -2.19, 46.35], [-0.05, 1.13, 44.65], [-1.26, 2.8, 44.65], [-7.25, -0.53, 42.96], [-8.46, -2.19, 42.96], [-0.05, 1.13, 41.27], [-1.26, 2.8, 41.27], [-2.45, 2.79, 39.58], [-8.46, -2.19, 39.58], [-0.05, 1.13, 37.88], [-1.26, 2.8, 37.88], [-2.49, 2.79, 36.24], [-8.44, -2.2, 36.2], [-0.04, 1.13, 34.54], [-1.19, 2.8, 34.61], [-2.63, 2.83, 33.3], [-8.55, -2.13, 32.81]], "largest_force_eV_per_A": 0.18}, "spins_of_the_dangling_bonds": ["from a start with opposed spins, and in our DFT code's spheres, the 5 atoms with dangling bonds on Si's joining face keep 0.23 to 0.24 µB, of both signs, when it's bare, and 0.00 to 0.02 µB in the joined cell", "spin on the dangling bonds of its joining face lowers Si's bare slab by 0.21 J/m², once it's relaxed again", "starting the dangling bonds with spin lowers the joined cell by 0.01 J/m²"], "notes_on_the_results": {"warnings": ["Alone, the slab of Si isn't fully reconstructed, and only its spins keep states out of the depths of its gap. Its bare levels, the dipole and the work may therefore be far from a real surface's, and so may the line-up where the crystals hardly bond.", "The joined cell's net moment isn't a whole number, so some of its states are partly filled in r²SCAN, and the offsets depend on how.", "The dangling bonds' spins were started only in the collinear ways that the method names, on structures that were found without them. r²SCAN often favours magnetism too much, and the real face may have none."]}, "run_times": ["structure search with the learned potential PET-MAD and D3 (197 atoms): 364 s on 16 vCPUs (AMD EPYC).", "r²SCAN+rVV10 potentials and edges of a bulk crystal in our DFT code, 2 runs (2 atoms): 4 to 5 s each on 16 vCPUs (AMD EPYC, Intel Xeon).", "HSE06 band edges of a bulk crystal in our DFT code, 2 runs (2 atoms): 6 to 8 s each on 16 vCPUs (Intel Xeon).", "r²SCAN+rVV10 relaxation of a slab in our DFT code, 3 runs (85 to 197 atoms): 64 to 734 s each on 16 vCPUs (AMD EPYC).", "r²SCAN+rVV10 single point of a slab in our DFT code, 3 runs (85 to 197 atoms): 45 to 132 s each on 16 vCPUs (AMD EPYC).", "r²SCAN+rVV10 single point of a slab, from further starts of its spins, in our DFT code, 4 runs (85 to 197 atoms): 37 to 589 s each on 16 vCPUs (AMD EPYC, Intel Xeon).", "r²SCAN+rVV10 relaxation of a slab, from further starts of its spins, in our DFT code (85 atoms): 189 s on 16 vCPUs (AMD EPYC).", "HSE06 band edges of Si, at listed points and over the zone, in our DFT code (2 atoms): 7 s on 16 vCPUs (AMD EPYC).", "HSE06 band edges of BAs, at listed points and over the zone, in our DFT code (2 atoms): 9 s on 16 vCPUs (AMD EPYC)."]}